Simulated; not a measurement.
{"formula": "Sr2Cu6Al3", "space_group": "R-3c", "property": "plasma frequency and Fermi velocity", "method": {"name": "r²SCAN", "program": "The DFT code and BoltzTraP2 26.3.1", "known_error": "In our tests on 28 metals, its plasma frequencies missed the measured ones by 13% in the median and were mostly too high, most of all in the magnets Fe and FeSn, at 1.7 and 2.6 times the measured."}, "notes": ["BoltzTraP2 interpolated the bands from 417 irreducible k-points. The sums over the Fermi surface are at 300 K, without spin–orbit coupling. The plasma frequency is Drude's, unscreened. All electrons are taken to have one mean free path λ, which isn't calculated. Correlations that make electrons heavier are left out."], "values": {"plasma_frequency_eV": 3.15, "rms_fermi_velocity_1e5_m_per_s": 4.66, "resistivity_times_mean_free_path_1e-16_ohm_m2": 25.3, "lowest_plasma_frequency_eV": 2.81, "highest_plasma_frequency_eV": 3.3, "resistivity_times_mean_free_path_along_best_axis_1e-16_ohm_m2": 23.1, "resistivity_times_mean_free_path_along_worst_axis_1e-16_ohm_m2": 31.2}, "structure": {"cell": {"a": 8.017, "c": 20.893}, "sites": [["Sr", "12c", 0, 0, 0.09], ["Cu", "36f", 0.0251, 0.3723, 0.3505], ["Al", "18e", 0.1984, 0, 0.25]], "relaxed_in": "r²SCAN", "starting_structure": "a guess, made by putting other elements into a known structure and scaling its cell"}, "ground_state": {"method": "r²SCAN", "program": "dft", "energy_above_hull_meV_per_atom": 73, "magnetic_order": "none"}, "notes_on_the_results": {"notes": ["The plasma frequency is 3.30 eV in the ab plane and 2.81 along c, with a root mean square of 3.15. On their own k-mesh, these sums have 0.31 states per eV and atom at the Fermi level.", "The resistivity times λ is 23.1 × 10⁻¹⁶ Ω m² in the ab plane and 31.2 along c, with a harmonic mean of 25.3."]}, "run_times": {"this_property": ["r²SCAN single point with band energies, 7 runs (22 atoms, 5×5×5 k-mesh): from 19 s (bands at 32 k-points) to 89 s (bands at 320 k-points) on 16 vCPUs (Intel Xeon), summing to 6.8 min.", "BoltzTraP2, band interpolation and Boltzmann transport, 4 runs (22 atoms, 6 bands): from 2 s (32 irreducible k-points) to 3 s (417 irreducible k-points) on 4 vCPUs (AMD EPYC), summing to 9 s.", "Together these used 1.8 vCPU-hours."]}}